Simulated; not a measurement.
{"material": "Ibam Ba₂ZnSb₂(010) on F-43m BAs(110)", "family": "junctions of semiconductors and insulators", "design": {"substrate": "BAs", "film": "Ba2ZnSb2", "fit": 1}, "method": "One abrupt interface between two stoichiometric slabs in vacuum, at 0 K, with the film strained to the substrate. Indices are on the axes of each space group's standard setting. Each crystal was relaxed beforehand in r²SCAN+rVV10 in VASP. The learned potential PET-MAD ranked its faces and endings, and with D3 chose the arrangement, and but for magnetic metals and some other magnets set the film's thinning and inner displacements and each slab's far face, which DFT holds as they are. r²SCAN+rVV10 in our DFT code (PAW, 480 eV, dipole correction) relaxed up to 6 Å on each side of the interface, and the same atoms of each slab alone, for up to three pairs of endings. The values are those of the pair with the highest work of separation less the cost of its two cuts, which is the potential's less what the bare slabs gain in DFT. Band edges are those of the unstrained bulk crystals in HSE06, plus any spin–orbit shift from r²SCAN in VASP, lined up by the atoms' potentials in each slab's middle, and followed to the interface along any field there.", "check_against_measurements": {"summary": "The valence offsets were compared with published measurements on 103 pairs, whatever face was measured, and the conduction offsets on 40, many of them derived from measured gaps. They were 0.91 and 0.93 eV off (root mean square). Half of the valence offsets were within 0.38 eV, but 19 missed by over 1 eV, and the worst by 3.9 eV. Sorted afterwards, those with a face that is said to be made neutral by a partly filled plane, or with a warning of a field, did no better than predicting no change, and those with a gap of over 6 eV were about 1.2 eV off. The work and the dipole are unchecked. About a fifth of the library was added after this comparison: most of its magnets, ordered alloys and semimetals, every crystal of over 24 atoms, and those with Pr, Nd or a noble gas.", "properties": {"valence offset": {"bar": "missed, with a mean error in a change of 0.92 eV, against a bar of 0.35 and 1.76 for predicting no change", "least_change_taken_as_resolved": "0.95 eV"}, "conduction offset": {"bar": "missed, with a mean error in a change of 0.70 eV, against a bar of 0.35 and 1.42 for predicting no change", "least_change_taken_as_resolved": "0.95 eV"}}}, "known_limit": "Our DFT code often warns that a k-mesh, which is shifted off Γ, lacks the crystal's symmetry. For 107 bulk crystals with that warning, the HSE06 gaps were within 0.1 eV of VASP's. Its effect on the slabs is untested.", "warnings": ["Nothing tests how far the two crystals would react in time, or whether this interface could be grown. Other faces, endings or oxygen contents can give very different values."], "substrate": {"formula": "BAs", "space_group": "F-43m", "lattice_lengths_A": [4.78, 4.78, 4.78], "face": "(110)", "cells_in_the_ending": 1, "outer_planes_before_relaxing": "BAs, BAs at 1.7 Å", "on_the_relaxed_bare_face": "each element's outermost atom lies at a depth of 0.0 Å for As and 0.5 Å for B", "hse06_gap_eV": 1.75, "r2scan_rvv10_gap_without_spin_orbit_coupling_eV": 1.34, "spin_orbit_coupling_included": true, "bare_ionisation_energy_eV": 5.45, "bare_electron_affinity_eV": 3.69}, "film": {"formula": "Ba2ZnSb2", "space_group": "Ibam", "lattice_lengths_A": [7.205, 14.174, 6.968], "face": "(010)", "cells_in_the_ending": 1, "outer_planes_before_relaxing": "Ba₂, Sb₂ at 0.4 Å, Zn₂ at 1.9 Å", "on_the_relaxed_bare_face": "each element's outermost atom lies at a depth of 0.0 Å for Ba, 0.3 Å for Sb and 1.9 Å for Zn", "note": "The lattice lengths are the unstrained crystal's, and the bare levels the strained film's.", "hse06_gap_eV": 0.62, "r2scan_rvv10_gap_without_spin_orbit_coupling_eV": 0.56, "spin_orbit_coupling_included": true, "bare_ionisation_energy_eV": 2.9, "bare_electron_affinity_eV": 2.28}, "fit": "2 cells of Ba₂ZnSb₂(010) on 6 of BAs(110), with [001] along [1-10], in 97.0 Å² and 248 atoms; the film is strained by −0.5% and −3.0% in the plane and +1.0% along its normal", "values": {"valence_offset_eV": 0.6, "conduction_offset_eV": -0.54, "work_of_separation_J_per_m2": 0.62, "shortest_distance_across_A": 2.57, "interface_dipole_eV": -1.95, "alignment": "straddling (type I), with the lower conduction edge in Ba₂ZnSb₂ and the higher valence edge in Ba₂ZnSb₂"}, "standard_errors": {}, "definitions": {"valence_offset_eV": "The film's valence edge less the substrate's.", "conduction_offset_eV": "The film's conduction edge less the substrate's.", "work_of_separation_J_per_m2": "The energy to part the interface into two relaxed slabs, with the film still strained.", "shortest_distance_across_A": "The shortest distance between an atom of the substrate and one of the film.", "interface_dipole_eV": "How far joining raises the film's levels against the substrate's, from where a common vacuum level puts them."}, "search": ["the learned potential PET-MAD, with D3's dispersion, relaxed 32 placings, and has a work of separation of 0.72 J/m² for this one", "BAs ends, before relaxing and in one cell of its face, in BAs, BAs at 1.7 Å", "Ba₂ZnSb₂ ends, before relaxing and in one cell of its face, in Ba₂, Sb₂ at 0.4 Å, Zn₂ at 1.9 Å"], "other_endings": [], "bonding": "shortest distance across 2.57 Å (Sb–B, the film's atom first); contacts within 1.17 times their covalent radii and 0.7 Å of both atoms' shortest: Sb–B 1.0 per nm² at 2.57 Å, Ba–B 4.1 per nm² at 3.11–3.48 Å, Ba–As 10.3 per nm² at 3.28–3.80 Å", "structure": {"cell_A": [[6.761, 0.0, 0.0], [0.0, 14.341, 0.0], [0.0, 0.0, 64.0]], "symbols": "B As B As B As B As B As B As B As B As B As B As B As B As B As B As B As B As B As B As B As B As B As B As B As B As B As B As B As B As B As B As B As B As B As B As B As B As B As B As B As B As B As B As B As B As B As B As B As B As B As B As B As B As B As B As B As B As B As B As B As B As B As B As B As B As B As B As B As B As B As B As B As B As B As B As B As B As B As B As B As B As B As B As B As B As Ba Ba Sb Sb Zn Zn Sb Sb Ba Ba Ba Ba Sb Sb Zn Zn Sb Sb Ba Ba Ba Ba Sb Sb Zn Zn Sb Sb Ba Ba Ba Ba Sb Sb Zn Zn Sb Sb Ba Ba Ba Ba Sb Sb Zn Zn Sb Sb Ba Ba Ba Ba Sb Sb Zn Zn Sb Sb Ba Ba Ba Ba Sb Sb Zn Zn Sb Sb Ba Ba Ba Ba Sb Sb Zn Zn Sb Sb Ba Ba", "substrate_atoms": 168, "positions_from_the_learned_potential_A": [[1.69, 2.12, 7.51], [6.76, 1.12, 6.99], [6.76, 4.78, 8.81], [1.69, 3.61, 8.83], [1.69, 2.38, 10.53], [0.0, 1.19, 10.51], [0.0, 0.0, 12.21], [1.69, 3.59, 12.21], [1.69, 2.39, 13.9], [0.0, 1.2, 13.9], [0.0, 0.0, 15.59], [1.69, 3.59, 15.59], [1.69, 2.39, 17.28], [0.0, 1.2, 17.28], [0.0, 4.78, 18.97], [1.69, 3.59, 18.97], [1.69, 2.39, 20.66], [0.0, 1.2, 20.66], [0.0, 0.0, 22.35], [1.69, 3.59, 22.35], [1.69, 2.39, 24.04], [0.0, 1.2, 24.04], [6.76, 14.34, 25.7], [1.69, 3.56, 25.74], [1.71, 2.35, 27.42], [0.0, 1.18, 27.43], [6.76, 14.01, 28.77], [1.68, 3.52, 29.19], [1.69, 6.9, 7.51], [6.76, 5.9, 6.99], [6.76, 9.56, 8.81], [1.69, 8.39, 8.83], [1.69, 7.16, 10.53], [0.0, 5.97, 10.51], [0.0, 4.78, 12.21], [1.69, 8.37, 12.21], [1.69, 7.17, 13.9], [0.0, 5.98, 13.9], [0.0, 4.78, 15.59], [1.69, 8.37, 15.59], [1.69, 7.17, 17.28], [0.0, 5.98, 17.28], [0.0, 9.56, 18.97], [1.69, 8.37, 18.97], [1.69, 7.17, 20.66], [0.0, 5.98, 20.66], [0.0, 4.78, 22.35], [1.69, 8.37, 22.35], [1.69, 7.17, 24.04], [0.0, 5.98, 24.04], [6.76, 4.76, 25.74], [1.69, 8.36, 25.72], [1.68, 7.16, 27.41], [6.76, 6.0, 27.46], [6.76, 4.63, 28.94], [1.69, 8.37, 29.16], [1.69, 11.68, 7.51], [6.76, 10.68, 6.99], [6.76, 14.34, 8.81], [1.69, 13.17, 8.83], [1.69, 11.94, 10.53], [0.0, 10.75, 10.51], [0.0, 9.56, 12.21], [1.69, 13.15, 12.21], [1.69, 11.95, 13.9], [0.0, 10.76, 13.9], [0.0, 9.56, 15.59], [1.69, 13.15, 15.59], [1.69, 11.95, 17.28], [0.0, 10.76, 17.28], [0.0, 14.34, 18.97], [1.69, 13.15, 18.97], [1.69, 11.95, 20.66], [0.0, 10.76, 20.66], [0.0, 9.56, 22.35], [1.69, 13.15, 22.35], [1.69, 11.95, 24.04], [0.0, 10.76, 24.04], [0.0, 9.55, 25.69], [1.69, 13.16, 25.7], [1.69, 11.97, 27.37], [0.0, 10.82, 27.35], [6.76, 9.38, 28.69], [1.68, 13.01, 29.18], [5.07, 2.12, 7.51], [3.38, 1.12, 6.99], [3.38, 4.78, 8.81], [5.07, 3.61, 8.83], [5.07, 2.38, 10.53], [3.38, 1.19, 10.51], [3.38, 0.0, 12.21], [5.07, 3.59, 12.21], [5.07, 2.39, 13.9], [3.38, 1.2, 13.9], [3.38, 0.0, 15.59], [5.07, 3.59, 15.59], [5.07, 2.39, 17.28], [3.38, 1.2, 17.28], [3.38, 4.78, 18.97], [5.07, 3.59, 18.97], [5.07, 2.39, 20.66], [3.38, 1.2, 20.66], [3.38, 0.0, 22.35], [5.07, 3.59, 22.35], [5.07, 2.39, 24.04], [3.38, 1.2, 24.04], [3.38, 0.01, 25.76], [5.07, 3.56, 25.74], [5.05, 2.35, 27.42], [3.38, 1.16, 27.53], [3.38, 14.23, 29.22], [5.07, 3.52, 29.19], [5.07, 6.9, 7.51], [3.38, 5.9, 6.99], [3.38, 9.56, 8.81], [5.07, 8.39, 8.83], [5.07, 7.16, 10.53], [3.38, 5.97, 10.51], [3.38, 4.78, 12.21], [5.07, 8.37, 12.21], [5.07, 7.17, 13.9], [3.38, 5.98, 13.9], [3.38, 4.78, 15.59], [5.07, 8.37, 15.59], [5.07, 7.17, 17.28], [3.38, 5.98, 17.28], [3.38, 9.56, 18.97], [5.07, 8.37, 18.97], [5.07, 7.17, 20.66], [3.38, 5.98, 20.66], [3.38, 4.78, 22.35], [5.07, 8.37, 22.35], [5.07, 7.17, 24.04], [3.38, 5.98, 24.04], [3.38, 4.76, 25.71], [5.07, 8.36, 25.72], [5.08, 7.16, 27.41], [3.38, 6.0, 27.43], [3.38, 4.53, 28.76], [5.06, 8.37, 29.16], [5.07, 11.68, 7.51], [3.38, 10.68, 6.99], [3.38, 14.34, 8.81], [5.07, 13.17, 8.83], [5.07, 11.94, 10.53], [3.38, 10.75, 10.51], [3.38, 9.56, 12.21], [5.07, 13.15, 12.21], [5.07, 11.95, 13.9], [3.38, 10.76, 13.9], [3.38, 9.56, 15.59], [5.07, 13.15, 15.59], [5.07, 11.95, 17.28], [3.38, 10.76, 17.28], [3.38, 14.34, 18.97], [5.07, 13.15, 18.97], [5.07, 11.95, 20.66], [3.38, 10.76, 20.66], [3.38, 9.56, 22.35], [5.07, 13.15, 22.35], [5.07, 11.95, 24.04], [3.38, 10.76, 24.04], [3.38, 9.54, 25.69], [5.07, 13.16, 25.7], [5.07, 11.97, 27.37], [3.38, 10.81, 27.36], [3.38, 9.36, 28.7], [5.08, 13.02, 29.18], [3.39, 0.6, 57.01], [0.0, 4.75, 57.01], [0.01, 1.19, 56.65], [3.38, 4.17, 56.65], [5.08, 2.68, 55.06], [1.7, 2.68, 55.06], [0.01, 4.16, 53.53], [3.39, 1.19, 53.53], [3.38, 4.83, 53.11], [0.01, 0.53, 53.11], [0.0, 4.1, 49.93], [3.38, 1.24, 49.93], [3.38, 4.81, 49.57], [0.0, 0.53, 49.57], [1.69, 6.25, 47.97], [5.07, 6.26, 47.97], [3.38, 0.53, 46.37], [0.0, 4.81, 46.37], [0.0, 1.24, 46.01], [3.38, 4.1, 46.01], [3.38, 0.52, 42.77], [0.0, 4.82, 42.77], [0.0, 1.22, 42.41], [3.38, 4.12, 42.41], [5.07, 2.67, 40.81], [1.69, 2.67, 40.81], [0.0, 4.12, 39.21], [3.38, 1.23, 39.21], [3.38, 4.82, 38.85], [0.0, 0.52, 38.85], [6.76, 4.05, 35.68], [3.38, 1.16, 35.61], [3.38, 4.71, 35.38], [6.76, 0.59, 34.98], [1.69, 6.27, 33.86], [5.06, 6.27, 33.86], [3.38, 0.56, 31.65], [6.76, 4.87, 32.17], [6.76, 1.36, 31.4], [3.38, 4.12, 31.98], [3.39, 7.77, 57.01], [0.0, 11.92, 57.01], [0.01, 8.37, 56.65], [3.38, 11.34, 56.65], [5.08, 9.85, 55.06], [1.7, 9.85, 55.06], [0.01, 11.33, 53.53], [3.39, 8.36, 53.53], [3.38, 12.0, 53.11], [0.01, 7.7, 53.11], [0.0, 11.27, 49.93], [3.38, 8.41, 49.93], [3.38, 11.98, 49.57], [0.0, 7.7, 49.57], [1.69, 13.42, 47.97], [5.07, 13.43, 47.97], [3.38, 7.7, 46.37], [0.0, 11.98, 46.37], [0.0, 8.41, 46.01], [3.38, 11.27, 46.01], [3.38, 7.69, 42.77], [0.0, 11.99, 42.77], [0.0, 8.39, 42.41], [3.38, 11.29, 42.41], [5.07, 9.84, 40.81], [1.69, 9.84, 40.81], [0.0, 11.29, 39.21], [3.38, 8.4, 39.21], [3.38, 11.99, 38.85], [0.0, 7.69, 38.85], [6.76, 11.38, 35.6], [3.38, 8.51, 35.7], [3.38, 12.04, 35.11], [6.76, 7.73, 35.43], [1.69, 13.43, 33.39], [5.06, 13.43, 33.39], [3.38, 7.67, 32.34], [6.76, 11.83, 32.09], [6.76, 8.33, 31.96], [3.38, 11.18, 31.48]], "relaxed_positions_A": [[1.69, 2.12, 7.51], [6.76, 1.12, 6.99], [6.76, 4.78, 8.81], [1.69, 3.61, 8.83], [1.69, 2.38, 10.53], [0.0, 1.19, 10.51], [0.0, 0.0, 12.21], [1.69, 3.59, 12.21], [1.69, 2.39, 13.9], [0.0, 1.2, 13.9], [0.0, 0.0, 15.59], [1.69, 3.59, 15.59], [1.69, 2.39, 17.28], [0.0, 1.2, 17.28], [0.0, 4.78, 18.97], [1.69, 3.59, 18.97], [1.69, 2.39, 20.66], [0.0, 1.2, 20.66], [0.0, 0.0, 22.35], [1.69, 3.59, 22.35], [1.69, 2.39, 24.04], [0.0, 1.2, 24.04], [6.76, 14.34, 25.7], [1.69, 3.57, 25.75], [1.71, 2.36, 27.43], [-0.0, 1.19, 27.44], [6.76, 13.99, 28.75], [1.67, 3.49, 29.22], [1.69, 6.9, 7.51], [6.76, 5.9, 6.99], [6.76, 9.56, 8.81], [1.69, 8.39, 8.83], [1.69, 7.16, 10.53], [0.0, 5.97, 10.51], [0.0, 4.78, 12.21], [1.69, 8.37, 12.21], [1.69, 7.17, 13.9], [0.0, 5.98, 13.9], [0.0, 4.78, 15.59], [1.69, 8.37, 15.59], [1.69, 7.17, 17.28], [0.0, 5.98, 17.28], [0.0, 9.56, 18.97], [1.69, 8.37, 18.97], [1.69, 7.17, 20.66], [0.0, 5.98, 20.66], [0.0, 4.78, 22.35], [1.69, 8.37, 22.35], [1.69, 7.17, 24.04], [0.0, 5.98, 24.04], [6.76, 4.77, 25.75], [1.69, 8.35, 25.73], [1.68, 7.15, 27.42], [6.76, 5.97, 27.49], [6.76, 4.66, 29.06], [1.69, 8.39, 29.15], [1.69, 11.68, 7.51], [6.76, 10.68, 6.99], [6.76, 14.34, 8.81], [1.69, 13.17, 8.83], [1.69, 11.94, 10.53], [0.0, 10.75, 10.51], [0.0, 9.56, 12.21], [1.69, 13.15, 12.21], [1.69, 11.95, 13.9], [0.0, 10.76, 13.9], [0.0, 9.56, 15.59], [1.69, 13.15, 15.59], [1.69, 11.95, 17.28], [0.0, 10.76, 17.28], [0.0, 14.34, 18.97], [1.69, 13.15, 18.97], [1.69, 11.95, 20.66], [0.0, 10.76, 20.66], [0.0, 9.56, 22.35], [1.69, 13.15, 22.35], [1.69, 11.95, 24.04], [0.0, 10.76, 24.04], [-0.0, 9.55, 25.7], [1.69, 13.17, 25.71], [1.68, 11.98, 27.36], [-0.0, 10.83, 27.34], [6.76, 9.38, 28.67], [1.71, 13.01, 29.2], [5.07, 2.12, 7.51], [3.38, 1.12, 6.99], [3.38, 4.78, 8.81], [5.07, 3.61, 8.83], [5.07, 2.38, 10.53], [3.38, 1.19, 10.51], [3.38, 0.0, 12.21], [5.07, 3.59, 12.21], [5.07, 2.39, 13.9], [3.38, 1.2, 13.9], [3.38, 0.0, 15.59], [5.07, 3.59, 15.59], [5.07, 2.39, 17.28], [3.38, 1.2, 17.28], [3.38, 4.78, 18.97], [5.07, 3.59, 18.97], [5.07, 2.39, 20.66], [3.38, 1.2, 20.66], [3.38, 0.0, 22.35], [5.07, 3.59, 22.35], [5.07, 2.39, 24.04], [3.38, 1.2, 24.04], [3.38, 0.02, 25.75], [5.07, 3.57, 25.75], [5.05, 2.36, 27.43], [3.38, 1.17, 27.52], [3.38, 14.23, 29.18], [5.09, 3.49, 29.22], [5.07, 6.9, 7.51], [3.38, 5.9, 6.99], [3.38, 9.56, 8.81], [5.07, 8.39, 8.83], [5.07, 7.16, 10.53], [3.38, 5.97, 10.51], [3.38, 4.78, 12.21], [5.07, 8.37, 12.21], [5.07, 7.17, 13.9], [3.38, 5.98, 13.9], [3.38, 4.78, 15.59], [5.07, 8.37, 15.59], [5.07, 7.17, 17.28], [3.38, 5.98, 17.28], [3.38, 9.56, 18.97], [5.07, 8.37, 18.97], [5.07, 7.17, 20.66], [3.38, 5.98, 20.66], [3.38, 4.78, 22.35], [5.07, 8.37, 22.35], [5.07, 7.17, 24.04], [3.38, 5.98, 24.04], [3.38, 4.76, 25.72], [5.07, 8.35, 25.73], [5.08, 7.15, 27.42], [3.38, 5.98, 27.44], [3.38, 4.48, 28.77], [5.07, 8.39, 29.15], [5.07, 11.68, 7.51], [3.38, 10.68, 6.99], [3.38, 14.34, 8.81], [5.07, 13.17, 8.83], [5.07, 11.94, 10.53], [3.38, 10.75, 10.51], [3.38, 9.56, 12.21], [5.07, 13.15, 12.21], [5.07, 11.95, 13.9], [3.38, 10.76, 13.9], [3.38, 9.56, 15.59], [5.07, 13.15, 15.59], [5.07, 11.95, 17.28], [3.38, 10.76, 17.28], [3.38, 14.34, 18.97], [5.07, 13.15, 18.97], [5.07, 11.95, 20.66], [3.38, 10.76, 20.66], [3.38, 9.56, 22.35], [5.07, 13.15, 22.35], [5.07, 11.95, 24.04], [3.38, 10.76, 24.04], [3.38, 9.54, 25.7], [5.07, 13.17, 25.71], [5.08, 11.98, 27.36], [3.38, 10.83, 27.35], [3.38, 9.38, 28.68], [5.05, 13.01, 29.2], [3.38, 0.55, 57.04], [0.0, 4.7, 57.05], [0.0, 1.15, 56.68], [3.38, 4.12, 56.68], [5.07, 2.63, 55.1], [1.69, 2.63, 55.1], [0.0, 4.11, 53.56], [3.38, 1.15, 53.56], [3.38, 4.78, 53.14], [0.0, 0.48, 53.15], [-0.0, 4.05, 49.96], [3.38, 1.19, 49.96], [3.38, 4.76, 49.6], [-0.0, 0.48, 49.6], [1.69, 6.21, 48.0], [5.07, 6.21, 48.0], [3.38, 0.48, 46.4], [-0.0, 4.76, 46.4], [-0.0, 1.19, 46.04], [3.38, 4.06, 46.04], [3.38, 0.47, 42.8], [-0.0, 4.77, 42.8], [-0.0, 1.17, 42.44], [3.38, 4.07, 42.44], [5.07, 2.62, 40.84], [1.69, 2.62, 40.84], [-0.0, 4.07, 39.24], [3.38, 1.18, 39.24], [3.38, 4.77, 38.88], [-0.0, 0.47, 38.88], [6.76, 4.03, 35.69], [3.38, 1.1, 35.63], [3.38, 4.64, 35.39], [6.76, 0.58, 34.96], [1.69, 6.21, 33.86], [5.07, 6.21, 33.86], [3.38, 0.49, 31.68], [6.76, 4.76, 32.14], [6.76, 1.23, 31.43], [3.38, 4.05, 31.98], [3.38, 7.73, 57.04], [0.0, 11.88, 57.05], [0.0, 8.32, 56.68], [3.38, 11.29, 56.68], [5.07, 9.8, 55.1], [1.69, 9.8, 55.1], [0.0, 11.28, 53.56], [3.38, 8.32, 53.56], [3.38, 11.95, 53.14], [0.0, 7.65, 53.15], [-0.0, 11.23, 49.96], [3.38, 8.36, 49.96], [3.38, 11.93, 49.6], [-0.0, 7.65, 49.6], [1.69, 13.38, 48.0], [5.07, 13.38, 48.0], [3.38, 7.65, 46.4], [-0.0, 11.93, 46.4], [-0.0, 8.36, 46.04], [3.38, 11.23, 46.04], [3.38, 7.64, 42.8], [-0.0, 11.94, 42.8], [-0.0, 8.34, 42.44], [3.38, 11.24, 42.44], [5.07, 9.79, 40.84], [1.69, 9.79, 40.84], [-0.0, 11.24, 39.24], [3.38, 8.35, 39.24], [3.38, 11.94, 38.88], [-0.0, 7.64, 38.88], [6.76, 11.31, 35.66], [3.38, 8.44, 35.69], [3.38, 11.99, 35.2], [6.76, 7.67, 35.45], [1.71, 13.35, 33.45], [5.05, 13.35, 33.45], [3.38, 7.59, 32.33], [6.76, 11.69, 32.2], [6.76, 8.22, 31.95], [3.38, 11.12, 31.51]], "largest_force_eV_per_A": 0.032}, "run_times": ["structure search with the learned potential PET-MAD and D3 (248 atoms): 487 s on 16 vCPUs (AMD EPYC).", "r²SCAN+rVV10 potentials and edges of a bulk crystal in our DFT code, 2 runs (2 to 10 atoms): 4 to 10 s each on 16 vCPUs (AMD EPYC).", "HSE06 band edges of a bulk crystal in our DFT code, 2 runs (2 to 10 atoms): 8 to 20 s each on 16 vCPUs (AMD EPYC, Intel Xeon).", "r²SCAN+rVV10 relaxation of a slab in our DFT code, 3 runs (80 to 248 atoms): 189 to 1,942 s each on 16 vCPUs (Intel Xeon).", "r²SCAN+rVV10 single point of a slab in our DFT code, 3 runs (80 to 248 atoms): 103 to 937 s each on 16 vCPUs (Intel Xeon)."]}